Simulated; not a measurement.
{"formula": "K2SrBr4", "space_group": "Pbam", "property": "effective masses", "method": {"name": "r²SCAN+rVV10 without spin–orbit coupling or phonons, as the bare bands' conductivity masses, averaged over each edge's carriers at 300 K", "program": "The DFT code and BoltzTraP2 26.3.1", "known_error": "In our tests against HSE06 with spin–orbit coupling, r²SCAN's mean masses were 8% off for the electrons of 12 semiconductors and 13% off for the holes of nine, which were mostly too light."}, "notes": ["A carrier's mass is the harmonic mean over directions.", "The distance to the next band is the least at one k-point, among the states within 0.1 eV of the edge.", "The remaining notes are on the crystal's structure and ground state.", "The gap of a halide in r²SCAN+rVV10 is typically 25 to 35% too narrow, by our tests."], "values": {"electron_mass_mₑ": 0.4, "electron_masses_by_direction_mₑ": {"along c": 0.37, "along a": 0.4, "along b": 0.43}, "electron_density_of_states_mass_mₑ": 0.39, "effective_density_of_conduction_states_at_300_K_per_cm3": 6.1e+18, "conduction_bottom_at": "Γ", "distance_to_the_next_conduction_band_eV": 0.65, "hole_mass_mₑ": 2.8, "hole_masses_by_direction_mₑ": {"along b": 2.1, "along c": 2.5, "along a": 5.0}, "hole_density_of_states_mass_mₑ": 2.8, "effective_density_of_valence_states_at_300_K_per_cm3": 1.2e+20, "valence_top_at": "Γ", "distance_to_the_next_valence_band_eV": 0.02}, "structure": {"cell": {"a": 8.11, "b": 13.243, "c": 4.63}, "sites": [["K", "4g", 0.0842, 0.3165, 0], ["Sr", "2b", 0, 0, 0.5], ["Br", "4g", 0.2369, 0.0481, 0], ["Br", "4h", 0.1376, 0.7901, 0.5]], "relaxed_in": "r²SCAN+rVV10", "starting_structure": "a guess, made by putting other elements into another crystal's structure, and relaxing or resizing it with learned potentials"}, "ground_state": {"method": "r²SCAN+rVV10", "program": "dft", "energy_above_hull_meV_per_atom": 12, "magnetic_order": "none"}, "run_times": {"this_property": ["r²SCAN+rVV10 single point with band energies, 6 runs (14 atoms, 24 k-points): from 5 s (bands at 32 k-points) to 31 s (bands at 234 k-points) on 16 vCPUs, summing to 95 s.", "BoltzTraP2, band interpolation and Boltzmann transport (14 atoms, 11 bands, 444 irreducible k-points): 9 s on 4 vCPUs (Intel Xeon).", "Together these used 26 vCPU-minutes."]}}